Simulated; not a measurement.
{"reaction": "WHCp2(OH) + H2O → WCp2(OH)2 + H2", "what": "Protolysis in the gas: the OH of H2O takes the place of H on W, and that leaves with its H.", "abbreviations": {"Cp": "cyclopentadienyl, C5H5"}, "about": "One reaction of two uncharged molecules in the gas. The first is a precursor for atomic layer or chemical vapour deposition, a fragment of one or the product of its earlier exchanges, and the other a co-reactant, etchant, by-product or radical that it may meet. Such reactions run where doses overlap, and are only analogues of those on a surface. The reaction was listed by rule, so the same pair may react faster in another way, and its molecules may never have been made. Each is taken as a monomer, though some, such as BH3 and many of Al's, dimerise. Formulas show which atoms are joined, and no multiple bonds.", "method": {"program": "PySCF 2.15.1, in Gaussian basis sets with density fitting. Elements beyond Kr have scalar-relativistic core potentials, and lighter ones no relativity.", "search": "The learned potential OrbMol-v2 searched each molecule's shapes, conformers and spins. It sought the path from random guesses with the bonds half made, and by drawing the free molecules together, and followed each saddle down on both sides. Isomers of one complex are taken to interconvert freely.", "structures": "The lowest few forms of each molecule and the lowest path's saddles were relaxed in ωB97X-D3(BJ), in def2-TZVP with def2-SVP on C and H. So were that path's intermediates, and the reactants' complex and the deepest one where the potential binds them by over 34 kJ/mol, in one whole spin. That functional also gave the harmonic vibrations (by finite differences), the dipoles, the Mayer bond orders and the Hirshfeld charges, whose free atoms are spherical, spin-restricted Hartree–Fock ones.", "energies": "Single points on those structures in def2-TZVPD, with no counterpoise correction. ωB97M-V is the main method, and each molecule has the spin that is lowest in it. Open shells are unrestricted, and so is a singlet saddle, pair's complex or molecule with a partly filled d shell, where ωB97X-D3(BJ) finds that lower. Those states were tested for stability only in that functional, from which the others start. The d⁰ molecules of Cr, Ru and Os were tested too, unless a doubt says otherwise, but are taken as open shells only where all four functionals prefer that by 8 kJ/mol or more, since exact exchange favours it. Other singlet molecules are restricted and untested. r²SCAN has no exact exchange, and usually puts barriers too low. Spin–orbit coupling is left out, but for the levels of free O, OH and halogen atoms, which are from separate first-order PBE0 runs in our DFT code.", "thermal_terms": "Ideal gases at 1 bar, of rigid rotors with unscaled harmonic vibrations, each in one conformer. The entropy of modes under about 100 cm⁻¹ is damped by Grimme's formula. All the methods share these terms.", "rates": "Transition-state theory from the free reactants over each saddle, with Eckart's tunnelling. That is in series with their meeting, as hard spheres 5 Å across, and with the products' parting, by detailed balance with such a meeting (or for a single product, with its falling apart at kT/h). They're forward rates, in the limit of high pressure, with any complex in a steady state. An error of 10 kJ/mol changes one eightfold at 300 °C. The shared entropies' error can be tenfold too, and isn't in the spread."}, "known_errors": ["Against measurements on small molecules, ωB97M-V missed three of our five marks. Its reaction enthalpies are off by 7 kJ/mol on average (8%) in 27 cases with no transition metal, which passed, and by 20 (24%) in 14 with one, which missed. Its 16 rates of abstraction are off threefold on average, which passed. Its 12 other rates are off twentyfold, and their changes between like cases by 106%, which missed. The worst are its only two of transition metals: Ti(NMe2)4 with NH3 is ten million times too slow, for no known reason, and Fe(CO)4 with H2, which changes spin, 20,000 times too fast. Its 20 activation energies are off by 7 kJ/mol (42%), which missed. In that order CCSD(T), which lacks that Ti case, is off by 6%, 16%, elevenfold, eightfold and 21%. Four more cases have no calculated rate. Nearly all the rates are of silanes and germanes, and none is of Mo, W, Ru, Rh or Ir, nor of an exchange between centres, a silylation, an addition to an oxo or a transfer of O.", "In 47 random cases with a rate, most of them small, a separate search from other random starts gave one over ten times higher in 1 (2%), by 300,000 times, and over ten times lower in 2.", "DFT refines only the potential's lowest saddle for a stage, unless that fails. "], "molecules": {"WHCp2(OH)": {"spin": "singlet", "reacting_bonds": ["W–H 1.70 Å, order 0.90"], "charges_e": ["W +0.32"], "dipole_D": 2.23, "symmetry_number": 1}, "H2O": {"spin": "singlet", "reacting_bonds": ["H–O 0.96 Å, order 1.00"], "dipole_D": 2.05, "symmetry_number": 2}, "WCp2(OH)2": {"spin": "singlet", "reacting_bonds": ["W–O 2.04 Å, order 0.95"], "charges_e": ["W +0.43"], "dipole_D": 3.64, "symmetry_number": 1}, "H2": {"spin": "singlet", "reacting_bonds": ["H–H 0.76 Å, order 1.00"], "dipole_D": 0.0, "symmetry_number": 2}}, "reaction_enthalpy_at_298_K_kJ_mol": {"ωB97M-V": 5.1, "PW6B95-D3(BJ)": 1.2, "PBE0-D3(BJ)": 11.5, "r²SCAN-D4": -9.0, "range": "20.5 kJ/mol, of values near zero", "signs": "differ"}, "of_which_zero_point_kJ_mol": -11.8, "reaction_entropy_at_298_K_J_mol_K": -39.0, "ωB97M-V_reaction_free_energy_at_1_bar_kJ_mol": {"100 °C": 19.7, "200 °C": 23.2, "300 °C": 26.4, "400 °C": 29.4}, "paths": [{"whole_spin": "singlet", "tries": 224, "path": "The lowest found. A lower one may exist.", "stages": [{"saddle_between": "the reactants' complex and the products' complex, by descents on the potential, whose saddle is like this one", "imaginary_mode_cm-1": "732i", "enthalpy_over_the_free_reactants_at_298_K_kJ_mol": {"ωB97M-V": 185.3, "PW6B95-D3(BJ)": 190.7, "PBE0-D3(BJ)": 181.1, "r²SCAN-D4": 159.3, "range": "31.4 kJ/mol, 18% of their mean size", "signs": "agree"}, "of_which_zero_point_kJ_mol": -5.8, "entropy_at_298_K_J_mol_K": -134.0, "parting": ["W–H 1.89 Å, order 0.42", "H–O 1.44 Å, order 0.24"], "forming": ["W–O 2.12 Å, order 0.64", "H–H 0.89 Å, order 0.50"], "other_bonds_between_the_two": ["W–H 1.90 Å, order 0.27"], "charge_on_the_first_reactants_atoms_e": 0.12, "structure_Å": "W 0.00 0.00 0.00; C 1.26 1.49 3.43; H 1.89 2.26 3.87; C 1.46 0.05 3.58; H 2.25 -0.41 4.17; C 0.49 -0.60 2.88; H 0.35 -1.68 2.81; C -0.37 0.39 2.18; H -1.44 0.23 2.36; C 0.16 1.70 2.65; H -0.26 2.67 2.37; C -2.26 0.88 0.03; H -2.73 1.31 0.91; C -2.19 -0.52 -0.29; H -2.69 -1.32 0.24; C -1.44 -0.62 -1.51; H -1.21 -1.54 -2.04; C -0.97 0.70 -1.89; H -0.45 0.98 -2.80; C -1.54 1.60 -0.93; H -1.38 2.68 -0.90; H 0.55 1.81 0.00; O 0.64 -1.79 -0.23; H 1.54 -1.83 0.11; O 2.06 0.17 0.46; H 2.19 0.23 1.42; H 1.32 1.36 0.13"}], "lowest_complexes_found": [{"what": "the reactants' complex", "enthalpy_over_the_free_reactants_at_298_K_kJ_mol": {"ωB97M-V": -44.2, "PW6B95-D3(BJ)": -41.1, "PBE0-D3(BJ)": -42.9, "r²SCAN-D4": -42.2, "range": "3.1 kJ/mol, 7% of their mean size", "signs": "agree"}, "entropy_at_298_K_J_mol_K": -125.3, "parting": ["W–H 1.70 Å, order 0.90", "H–O 0.99 Å, order 0.96"], "forming": ["W–O 3.88 Å, order 0.03", "H–H 4.01 Å, order 0.00"], "charge_on_the_first_reactants_atoms_e": 0.11}]}], "rates": {"°C": [100, 200, 300, 400], "log10_rate_constant_cm3_per_molecule_and_s": {"ωB97M-V": [-39.2, -33.7, -30.0, -27.4], "PW6B95-D3(BJ)": [-40.0, -34.3, -30.5, -27.8], "PBE0-D3(BJ)": [-38.7, -33.2, -29.6, -27.1], "r²SCAN-D4": [-35.6, -30.8, -27.6, -25.4], "range": [4.4, 3.5, 2.9, 2.4]}, "ωB97M-V_log10_chance_per_collision": [-30.0, -24.4, -20.8, -18.3], "ωB97M-V_limited_at_300_°C_by": "a saddle", "ωB97M-V_tunnelling_factor_at_the_highest_saddle": [1.4, 1.2, 1.2, 1.1]}, "run_times": ["search over shapes, conformers and spins, with the learned potential OrbMol-v2, 3 runs (2 to 24 atoms): 12 to 282 s each on 4 vCPUs (AMD EPYC, Intel Xeon).", "ωB97X-D3(BJ) relaxations and vibrations, and single points in four functionals, in PySCF (24 atoms): 4,778 s on 8 vCPUs (AMD EPYC).", "ωB97X-D3(BJ) relaxations and vibrations, and single points in four functionals, in PySCF, 2 runs (2 to 3 atoms): 8 to 18 s each on 4 vCPUs (AMD EPYC).", "search over shapes, conformers and spins, with the learned potential OrbMol-v2 (25 atoms): 193 s on 16 vCPUs (AMD EPYC).", "ωB97X-D3(BJ) relaxations and vibrations, and single points in four functionals, in PySCF (25 atoms): 4,514 s on 16 vCPUs (AMD EPYC).", "search for a reaction's path, with the learned potential OrbMol-v2, 2 runs (27 atoms): 961 to 2,119 s each on 16 vCPUs (AMD EPYC, Intel Xeon).", "ωB97X-D3(BJ) saddle search and vibrations, and single points in four functionals, in PySCF (27 atoms): 2,577 s on 16 vCPUs (Intel Xeon).", "ωB97X-D3(BJ) relaxation of a complex, its vibrations, and single points in four functionals, in PySCF (27 atoms): 5,082 s on 16 vCPUs (Intel Xeon)."]}